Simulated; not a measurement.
{"formula": "Ba2Ag3InGe4", "space_group": "P-4m2", "property": "Bader charges", "method": {"name": "r²SCAN, with Bader's analysis of the density", "program": "our DFT code", "known_error": "In our tests on over 100 crystals, our DFT code's and VASP's mean charges of an element differed by 0.01 e in the median, and by about 0.3 e at most, in perchlorates, where our DFT code's match a calculation with all the electrons."}, "notes": ["Sites are numbered by element in the order of the structure's list, and are given only where an element's atoms differ by 0.05 e or more.", "A Bader charge is not an oxidation state: in a salt it's usually smaller, and in an alloy it also counts how the atoms share the space.", "Our own script averages the atoms' charges, and gives any maximum of the density on a bond between two like atoms of a non-metal or metalloid to those atoms.", "Electrons between the atoms, as in an electride, count as an atom's unless the density has a maximum there."], "structure": {"cell": {"a": 4.579, "c": 11.324}, "sites": [["Ba", "2g", 0, 0.5, 0.2577], ["Ag", "1a", 0, 0, 0], ["Ag", "2g", 0, 0.5, 0.6238], ["In", "1b", 0.5, 0.5, 0], ["Ge", "1c", 0.5, 0.5, 0.5], ["Ge", "1d", 0, 0, 0.5], ["Ge", "2g", 0, 0.5, 0.8587]], "relaxed_in": "r²SCAN", "starting_structure": "a guess, made by putting other elements into a known structure and scaling its cell"}, "values": {"mean_charges_e": {"Ba": 1.28, "Ag": -0.36, "In": 0.26, "Ge": -0.44}, "charges_of_unlike_sites_e": {"Ag1": -0.27, "Ag2": -0.4, "Ge1": -0.24, "Ge2": -0.21, "Ge3": -0.65}, "mean_basin_volumes_Å3": {"Ba": 26.4, "Ag": 22.3, "In": 23.0, "Ge": 23.7}}, "ground_state": {"method": "r²SCAN", "program": "our DFT code", "energy_above_hull_meV_per_atom": 53, "magnetic_order": "none"}, "run_times": {"this_property": ["Our DFT code, r²SCAN single point with Bader charges (10 atoms, 384 k-points): 44 s on 4 vCPUs (AMD EPYC)."]}}